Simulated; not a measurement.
{"formula": "KBa2ReN4", "space_group": "P2_1", "property": "elastic stiffness", "method": {"name": "r²SCAN, from the stresses under strains of about 1% with the atoms relaxed, at 0 K", "program": "dft", "known_error": "In our tests of r²SCAN on semiconductors and insulators without moments, the bulk modulus was typically 6% from the measured one (167 crystals), and the shear modulus 4%, mostly too high (57)."}, "notes": ["The constants are the independent ones, in Voigt's notation, with x along a and y in the plane of a and b.", "The first three moduli are a polycrystal's, as Hill's means of Reuss's and Voigt's bounds, and they give the sound speeds and the Debye temperature. The hydrostatic bulk modulus is a single crystal's, in the limit of zero pressure. The minimum conductivity is Cahill's estimate of what vibrations alone would carry in the same solid fully disordered, at high temperature, and isn't the crystal's.", "An elastically stable crystal can still have unstable vibrations.", "The values leave out spin–orbit coupling.", "The remaining notes are on the crystal's structure and ground state.", "The gap in r²SCAN is typically 20 to 30% too narrow, by our tests."], "caution": "Some of these results are doubtful; see the notes after them.", "structure": {"cell": {"a": 6.365, "b": 6.202, "c": 8.169, "beta": 97.92}, "sites": [["K", "2a", 0.2196, 0, 0.197], ["Ba", "2a", 0.2656, 0.4557, 0.4911], ["Ba", "2a", 0.287, 0.5218, 0.9922], ["Re", "2a", 0.2594, 0.981, 0.7242], ["N", "2a", 0.0441, 0.919, 0.8429], ["N", "2a", 0.1562, 0.0096, 0.5086], ["N", "2a", 0.4039, 0.2294, 0.7885], ["N", "2a", 0.4529, 0.7649, 0.7544]], "relaxed_in": "r²SCAN", "starting_structure": "a guess, made by putting other elements into another crystal's structure, and relaxing or resizing it with learned potentials"}, "values": {"bulk_modulus_GPa": 51.9, "shear_modulus_GPa": 18.2, "young_modulus_GPa": 49.0, "poisson_ratio": 0.34, "elastically_stable": true, "elastic_constants_GPa": {"C11": 103, "C12": 27.4, "C13": 47.3, "C22": 70.1, "C23": 40.2, "C33": 84.1, "C44": 29.5, "C55": 22.7, "C66": 7.2, "C15": 5.2, "C25": -12.0, "C35": -8.9, "C46": -3.0}, "density_g_per_cm3": 5.78, "hydrostatic_bulk_modulus_GPa": 49.7, "bulk_modulus_bounds_GPa": [49.7, 54.1], "shear_modulus_bounds_GPa": [15.1, 21.3], "universal_anisotropy_index": 2.1, "bulk_over_shear_modulus": 2.84, "young_moduli_along_x_y_z_GPa": [69.8, 47.1, 48.7], "linear_compressibilities_along_x_y_z_per_TPa": [4.15, 10.9, 5.06], "longitudinal_sound_speed_km_per_s": 3.63, "transverse_sound_speed_km_per_s": 1.78, "mean_sound_speed_km_per_s": 2.0, "debye_temperature_K": 219, "minimum_lattice_thermal_conductivity_W_per_m_K": 0.54}, "ground_state": {"method": "r²SCAN", "program": "dft", "energy_above_hull_meV_per_atom": 0, "magnetic_order": "none"}, "notes_on_the_results": {"notes": ["The crystal is so anisotropic that its polycrystal's shear modulus, and what follows from that, is only a rough guide."]}, "run_times": {"this_property": ["r²SCAN relaxation in a fixed cell for the elastic constants, 9 runs (16 atoms, 60 k-points): from 17 s (6 steps) to 65 s (5 steps) on 16 vCPUs, summing to 5.0 min."]}}